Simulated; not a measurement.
{"formula": "V3Ni4P4", "space_group": "Pm", "property": "orbital make-up of the electronic states", "method": {"name": "r²SCAN, with Löwdin's projections of the states", "program": "our DFT code", "known_error": "In our tests on 61 crystals, our DFT code and VASP agreed within 0.05 eV on a centre and 1 point on a share nine times in ten, but another choice of orbitals often changes a share by 10 to 60% of itself, and typically moves a centre by 0.1 eV, or by 0.3 for an early metal's d and 0.7 for a metal's p."}, "notes": ["Our DFT code projects the states on free atoms' orbitals, made orthogonal by Löwdin's method, and our own script averages over energy, so counts and shares are approximate.", "A shell's centre is the mean energy of the middle 80% of its filled states, over all its element's atoms, and its marks are the means around their 10% and 90% points. Its count includes its share of the bonds, so a formally empty shell has one too.", "Energies are from the Fermi level, and states are counted down to −12 eV, or −17 for V 3d and P 3p. A shell may have gaps between its marks, so its centre is a mean and needn't be a level. Weight in a distant band can pull a mark far out, and the centre too.", "Densities of states are of both spins, and are converged to about 5%, except beside narrow peaks and in dips. Those at the Fermi level are averaged over about 0.1 eV, so beside a steep edge they take in its tail.", "The rest of the states lies in shells that aren't named, such as most elements' outer s, or in no orbital, as between the atoms. Most metals' empty p shells aren't projected on, so their neighbours' counts and shares take in part of that weight.", "The remaining notes are on the crystal's structure and ground state.", "r²SCAN can give a metal moments that are too large, or that the real one lacks, and can choose the wrong order."], "caution": "The crystal's structure or ground state is in some doubt; see the notes after the results.", "values": {"filled_shells": {"V 3d": {"electrons_per_atom": 4.0, "centre_eV": -2.28, "lower_mark_eV": -6.1, "upper_mark_eV": -0.4}, "Ni 3d": {"electrons_per_atom": 8.8, "centre_eV": -2.87, "lower_mark_eV": -5.1, "upper_mark_eV": -1.3}, "P 3p": {"electrons_per_atom": 3.8, "centre_eV": -5.12, "lower_mark_eV": -7.2, "upper_mark_eV": -1.9}}, "states_at_the_fermi_level_per_eV_per_atom": 0.33, "mean_states_per_eV_per_atom_in_ranges_from_the_fermi_level": {"−1.5 to 0 eV": 0.68, "−0.3 to 0 eV": 0.33, "0 to 0.3 eV": 0.59, "0 to 1.5 eV": 0.68}, "shares_at_the_fermi_level_percent": {"V 3d": 64, "Ni 3d": 23, "P 3p": 8, "the rest": 5}, "states_at_the_fermi_level_per_eV_per_atom_of_its_element": {"V 3d": 0.78, "Ni 3d": 0.21, "P 3p": 0.071}}, "structure": {"cell": {"a": 5.786, "b": 3.508, "c": 6.698, "beta": 90.6}, "sites": [["V", "1a", 0, 0, 0], ["V", "1a", 0.4966, 0, 0.1457], ["V", "1b", 0.5608, 0.5, 0.4998], ["Ni", "1a", 0.3934, 0, 0.7623], ["Ni", "1a", 0.8895, 0, 0.3881], ["Ni", "1b", 0.1746, 0.5, 0.2647], ["Ni", "1b", 0.6676, 0.5, 0.8828], ["P", "1a", 0.271, 0, 0.4496], ["P", "1a", 0.7864, 0, 0.7012], ["P", "1b", 0.2796, 0.5, 0.9385], ["P", "1b", 0.7893, 0.5, 0.1989]], "relaxed_in": "r²SCAN", "starting_structure": "a guess, made by putting other elements into another crystal's structure, and relaxing or resizing it with learned potentials"}, "ground_state": {"method": "r²SCAN", "program": "our DFT code", "energy_above_hull_meV_per_atom": 5, "magnetic_order": "ferromagnetic", "kind_of_order_is_decided_in_this_method": false}, "notes_on_the_results": {"notes": ["Within 1.5 eV of the Fermi level the density of states, per eV and atom and averaged over about 0.1 eV, is highest (0.88) at −1.35 eV. Within 1.5 eV of the Fermi level it is lowest (0.28) at −0.10 eV.", "The remaining notes are on the crystal's structure and ground state.", "The magnetic order is undecided, since the lowest states are too close to rank with confidence."]}, "run_times": {"this_property": ["Our DFT code, r²SCAN single point with density of states (11 atoms, 360 k-points, 2,280-point k-mesh for the density of states, spin-polarised): 3.0 min on 16 vCPUs (AMD EPYC)."]}}